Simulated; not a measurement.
{"formula": "Bi2O2(SeO4)", "space_group": "Ccce", "property": "phonon spectrum", "method": {"name": "harmonic phonons by finite displacements in r²SCAN", "program": "The DFT code for the forces and phonopy 4.13 for the interpolation, with our own scripts for the force constants and sums", "known_error": "In our tests of r²SCAN on insulators without moments, the highest optical frequency at Γ, without any longitudinal shift, was typically 1.3% from the measured one (91 crystals) and the entropy at 298 K 1.2% (62), with nine in ten within about 6 and 4%, but one soft polar mode was 30% too low."}, "notes": ["The force constants are from frozen waves at 6 distinct wavevectors, on a superlattice that is at least 11 Å across.", "The LO–TO splitting is from Born charges and ε∞ found by perturbation theory with r²SCAN.", "The optical frequencies at Γ are without the shift of the longitudinal modes.", "The sums over the modes are given whether or not the crystal survives to each temperature, and leave out anharmonicity and thermal expansion.", "An instability between the calculated wavevectors could be missed, as could a weak one to a uniform strain.", "The Debye temperature is that of a Debye spectrum with the same mean frequency, and can lie far from the usual one, which rests on the sound waves.", "The dispersion's lines are in the reciprocal axes of the conventional cell, and run from Γ up to the wave that doubles the primitive cell. A point with * is interpolated, which is least sure for the lowest branches, and can make a real mode imaginary. At ζ = 0 the longitudinal modes have their shift for that direction.", "Wavevectors q are in the reciprocal axes of the conventional cell. After ≡ comes the shortest equivalent one.", "The vibrations are calculated without spin–orbit coupling, which can shift them with such heavy atoms.", "The remaining notes are on the crystal's structure and ground state.", "With spin–orbit coupling a gap in r²SCAN is usually too narrow, so it needn't be nearer the real one than the gap without."], "values": {"has_imaginary_modes": false, "highest_frequency_cm-1": 924, "optical_frequencies_at_gamma_cm-1": [36, 58, 62, 72, 75, 76, 77, 90, 94, 97, 109, 125, 129, 156, 158, 160, 162, 165, 197, 198, 224, 235, 241, 247, 260, 271, 281, 297, 320, 346, 358, 369, 382, 384, 384, 397, 417, 419, 454, 456, 463, 475, 485, 779, 779, 793, 794, 819, 827, 832, 859], "highest_longitudinal_frequency_at_gamma_cm-1": 924, "frequencies_at_zone_boundary_cm-1": {"q = (1, 0, 0) ≡ (0, 1, 0)": [33, 36, 36, 56, 58, 62, 67, 79, 81, 87, 88, 116, 120, 124, 124, 129, 153, 159, 163, 165, 186, 190, 205, 224, 225, 244, 254, 262, 267, 281, 299, 317, 345, 358, 361, 370, 391, 395, 417, 419, 446, 451, 456, 476, 486, 500, 779, 780, 793, 793, 819, 827, 833, 924], "q = (0, 0, 1/2)": [46, 46, 54, 54, 67, 67, 95, 95, 96, 96, 101, 101, 112, 112, 119, 119, 145, 145, 163, 163, 190, 190, 201, 201, 241, 241, 305, 305, 323, 323, 327, 327, 354, 354, 359, 359, 385, 385, 438, 438, 444, 444, 458, 458, 460, 460, 792, 792, 802, 802, 829, 829, 838, 838], "q = (1, 0, 1/2) ≡ (0, 1, 1/2)": [50, 50, 54, 54, 79, 79, 88, 88, 90, 90, 107, 107, 114, 114, 122, 122, 143, 143, 179, 179, 185, 185, 196, 196, 235, 235, 297, 297, 326, 326, 327, 327, 352, 352, 377, 377, 378, 378, 410, 410, 439, 439, 464, 464, 466, 466, 794, 794, 797, 797, 827, 827, 843, 843], "q = (1/2, 1/2, 0)": [51, 51, 55, 55, 73, 73, 92, 92, 95, 95, 101, 101, 114, 114, 118, 118, 143, 143, 170, 170, 193, 193, 204, 204, 239, 239, 288, 288, 312, 312, 330, 330, 355, 355, 373, 373, 386, 386, 427, 427, 438, 438, 458, 458, 467, 467, 793, 793, 801, 801, 828, 828, 840, 840], "q = (1/2, 1/2, 1/2)": [51, 51, 54, 54, 69, 69, 71, 71, 77, 77, 116, 116, 127, 127, 133, 133, 144, 144, 153, 153, 154, 154, 263, 263, 279, 279, 307, 307, 324, 324, 352, 352, 354, 354, 363, 363, 383, 383, 410, 410, 422, 422, 441, 441, 462, 462, 796, 796, 816, 816, 817, 817, 837, 837]}, "dispersion_cm-1": {"(ζ, 0, 0)": {"ζ = 0": [0, 0, 0, 36, 58, 64, 75, 76, 77, 83, 90, 94, 109, 125, 129, 144, 156, 158, 160, 162, 165, 197, 224, 235, 241, 247, 252, 260, 271, 281, 320, 346, 358, 366, 369, 382, 384, 397, 417, 419, 452, 454, 456, 463, 475, 485, 779, 793, 794, 819, 827, 829, 832, 859], "ζ = 1/2*": [50, 52, 53, 57, 67, 76, 91, 93, 93, 95, 103, 105, 107, 116, 119, 121, 141, 144, 164, 177, 188, 199, 199, 207, 234, 244, 281, 298, 307, 315, 328, 332, 353, 361, 366, 378, 385, 387, 416, 437, 439, 440, 458, 460, 462, 467, 792, 795, 799, 802, 827, 829, 836, 843], "ζ = 1": [33, 36, 36, 56, 58, 62, 67, 79, 81, 87, 88, 116, 120, 124, 124, 129, 153, 159, 163, 165, 186, 190, 205, 224, 225, 244, 254, 262, 267, 281, 299, 317, 345, 358, 361, 370, 391, 395, 417, 419, 446, 451, 456, 476, 486, 500, 779, 780, 793, 793, 819, 827, 833, 924]}, "(0, ζ, 0)": {"ζ = 0": [0, 0, 0, 36, 58, 62, 72, 75, 76, 77, 90, 94, 97, 125, 129, 156, 158, 160, 161, 165, 179, 197, 198, 227, 235, 241, 247, 260, 271, 281, 297, 320, 346, 358, 369, 382, 384, 384, 417, 419, 446, 454, 456, 475, 485, 500, 779, 779, 793, 794, 819, 827, 832, 924], "ζ = 1/2*": [23, 24, 36, 52, 58, 60, 68, 70, 78, 79, 89, 107, 108, 126, 130, 140, 156, 159, 162, 165, 183, 194, 200, 226, 229, 243, 251, 261, 269, 281, 298, 320, 345, 360, 363, 374, 389, 392, 417, 419, 446, 454, 456, 473, 488, 500, 779, 779, 793, 793, 819, 827, 833, 924], "ζ = 1": [33, 36, 36, 56, 58, 62, 67, 79, 81, 87, 88, 116, 120, 124, 124, 129, 153, 159, 163, 165, 186, 190, 205, 224, 225, 244, 254, 262, 267, 281, 299, 317, 345, 358, 361, 370, 391, 395, 417, 419, 446, 451, 456, 476, 486, 500, 779, 780, 793, 793, 819, 827, 833, 924]}, "(0, 0, ζ)": {"ζ = 0": [0, 0, 0, 36, 58, 62, 72, 75, 77, 82, 90, 97, 109, 125, 129, 147, 156, 158, 160, 162, 165, 197, 198, 224, 241, 247, 260, 271, 281, 297, 320, 346, 354, 358, 369, 384, 384, 397, 417, 419, 454, 454, 456, 463, 475, 485, 779, 793, 794, 819, 826, 827, 832, 859], "ζ = 1/4*": [29, 31, 44, 58, 62, 73, 75, 78, 79, 93, 100, 104, 105, 118, 125, 142, 145, 155, 161, 162, 164, 193, 199, 216, 242, 262, 270, 288, 290, 315, 320, 344, 352, 357, 365, 375, 383, 397, 424, 424, 450, 455, 456, 461, 468, 472, 785, 794, 796, 811, 827, 829, 833, 851], "ζ = 1/2": [46, 46, 54, 54, 67, 67, 95, 95, 96, 96, 101, 101, 112, 112, 119, 119, 145, 145, 163, 163, 190, 190, 201, 201, 241, 241, 305, 305, 323, 323, 327, 327, 354, 354, 359, 359, 385, 385, 438, 438, 444, 444, 458, 458, 460, 460, 792, 792, 802, 802, 829, 829, 838, 838]}}, "density_of_states": {"bin_width_cm-1": 50, "percent_of_modes": [4, 15, 14, 7, 5, 7, 7, 11, 7, 8, 0, 0, 0, 0, 0, 5, 9, 1, 0]}, "mean_frequency_cm-1": 323, "mean_frequency_by_element_cm-1": {"Bi": 94, "Se": 328, "O": 399}, "debye_temperature_of_the_mean_frequency_K": 620, "widest_gap_cm-1": 279, "branch_groups": [{"branches": 38, "range_cm-1": [0, 398], "kinetic_energy_percent": {"O": 58, "Bi": 31, "Se": 11}}, {"branches": 8, "range_cm-1": [406, 500], "kinetic_energy_percent": {"O": 92}}, {"branches": 8, "range_cm-1": [779, 924], "kinetic_energy_percent": {"O": 84, "Se": 16}}], "zero_point_energy_meV_per_atom": 60.1, "vibrational_free_energy_meV_per_atom": {"50 K": 60, "100 K": 57, "200 K": 43, "298 K": 21, "600 K": -83, "1000 K": -277}, "vibrational_entropy_J_per_K_mol_atoms": {"50 K": 3.1, "100 K": 8.4, "200 K": 17.7, "298 K": 25.0, "600 K": 40.2, "1000 K": 52.3}, "isochoric_heat_capacity_J_per_K_mol_atoms": {"50 K": 5.3, "100 K": 10.3, "200 K": 16.6, "298 K": 19.7, "600 K": 23.2, "1000 K": 24.3}, "isochoric_specific_heat_at_298_K_J_per_g_K": 0.299, "mean_on_site_force_constant_N_per_m": {"Bi": 149, "Se": 859, "O": 199}, "rms_displacement_along_one_axis_at_298_K_Å": {"Bi": 0.089, "Se": 0.078, "O": 0.105}, "rms_displacement_along_one_axis_at_0_K_Å": {"Bi": 0.033, "Se": 0.036, "O": 0.063}, "rms_displacement_by_axis_at_298_K_Å": {"Bi": {"a": 0.093, "b": 0.082, "c": 0.093}, "Se": {"a": 0.085, "b": 0.065, "c": 0.083}, "O": {"a": 0.108, "b": 0.103, "c": 0.105}}}, "structure": {"origin_choice": 2, "cell": {"a": 5.727, "b": 15.221, "c": 5.746}, "sites": [["Bi", "8f", 0, 0.5788, 0.25], ["Se", "4a", 0, 0.25, 0.25], ["O", "8h", 0.25, 0, 0.0116], ["O", "16i", 0.1569, 0.1803, 0.4063]], "relaxed_in": "r²SCAN", "starting_structure": "a guess, made by putting other elements into another crystal's structure, and relaxing or resizing it with learned potentials"}, "ground_state": {"method": "r²SCAN", "program": "dft", "energy_above_hull_meV_per_atom": 9, "magnetic_order": "none"}, "notes_on_the_results": {"notes": ["The zone's boundary is listed only where a wave doubles the cell. The softest mode there has 97% of its kinetic energy on Bi, and moves the atoms mostly along a. Bi moves furthest.", "The remaining notes are on the crystal's structure and ground state.", "Without spin–orbit coupling, a wide gap in r²SCAN of an oxide of Bi is typically within about 10% of the measured edge of absorption."]}, "run_times": {"this_property": ["r²SCAN single point (18 atoms, 96 k-points): 21 s on 4 vCPUs (AMD EPYC).", "r²SCAN single point, 67 runs: from 13 s (18 atoms, 96 k-points) to 52 s (36 atoms, 48 k-points) on 16 vCPUs, summing to 32 min.", "r²SCAN DFPT permittivity and Born charges with their ground state (18 atoms, 75 k-points, further k-points of its own for the field's response): 27 s on 16 vCPUs (AMD EPYC).", "phonopy, phonon spectrum and thermal properties from given force constants (18 atoms): 5 s on 4 vCPUs (AMD EPYC).", "phonopy, phonon density of states from given force constants (18 atoms): 3 s on 4 vCPUs (AMD EPYC).", "phonopy, phonon dispersion from given force constants (18 atoms): 2 s on 4 vCPUs (AMD EPYC).", "Together these used 8.8 vCPU-hours."]}}